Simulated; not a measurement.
{"property": "nucleation of a metal on a surface: a small cluster, flat against heaped", "metal": "Re", "atoms": 2, "substrate": "bare monoclinic HfO₂(-111)", "series": ["Re clusters on bare monoclinic HfO₂(-111), by the number of atoms", "Clusters of 2 atoms on bare monoclinic HfO₂(-111), by the metal", "Clusters of 2 Re atoms, by the substrate"], "slab": "The slab was cut from the bulk crystal, with 3 trilayers, of which the lowest is held. Its back is bare and relaxed. Its cell has 108 atoms.", "method": "Plane-wave PAW DFT, with a dipole correction, a 2×2 k-mesh and 0.03 eV of Gaussian smearing, from which the energies are extrapolated to none. r²SCAN+rVV10 (cutoff 570 eV) chose the structures. PBEsol (510 eV) and rev-vdW-DF2 (510 eV) relaxed those again wherever they give a value, with no wider search. All are on r²SCAN+rVV10's lattice. HSE06+D3(BJ) (510 eV) gives single points on r²SCAN+rVV10's structures. In the DFT code each final energy had a search for lower electronic states with collinear spins, which doesn't try every magnetic order. There is no spin–orbit, zero-point or thermal term, and no vibrations were calculated. The free atom is in each method's lowest state, which needn't be the real atom's.", "search": "The learned potentials PET-MAD-S v1.6.0 and PET-OMat-S v1.0.0 (with D3) and a third one relaxed 350 random, grown and altered starts, and any that split or came within 4.3 Å of its periodic image was dropped. r²SCAN+rVV10 at 450 eV on a 1×1 k-mesh shifted off Γ began to relax 18 of their low structures, and went on with 9, of which 4 had the full settings. A potential also chose some of the relaxations' steps, but every structure here ends on DFT's own forces (at most 0.06 eV/Å, or 0.08 in the other relaxed methods).", "definitions": "A cluster is heaped if an atom sits on top of others, or stands over 1.2 Å above one and clearly further from the slab, so an upright one counts. Any other is called flat, and can be tilted, puckered or even three-dimensional. Either may be a saddle. One under which a bond of the slab has parted counts apart, as reacted. Reactions, alloying and defects weren't searched for. But for their difference, the energies are of the lower of flat and heaped, and a positive binding is a gain.", "known_errors": "This method missed our own marks against measurements. In r²SCAN+rVV10, dimers' binding on metals had a median error of 47% (0.09 eV; always guessing the measured median gives 34%), too strong in 6 of 14, with the right sign in 10 of 11 changes over 0.1 eV. Lone atoms' binding, nearly all on metals, had a median error of 26% (0.53 eV; always guessing the measured median gives 15%), too strong in 21 of 26, with the right sign in 48 of 62 changes over 0.1 eV. Whether the flat cluster of six is the lower gave the observed wetting in 50 of 59 pairs, and wrongly said 'wets' in 9 and 'does not wet' in 0, while guessing that metals alone are wetted gets 50. No nitride, silica or passivated face was among these. A search of twice the effort from another seed, on 25 random pairs of this sort, ended over 0.1 eV lower for 8 of 129 structures and as much higher for 1 (by at most 1.2 eV, or 11% of that one's binding against free atoms). It found 6 forms that the first hadn't, and missed 3. With a denser mesh (and a metal one layer thicker) or a wider sheet, the binding per atom of 12 clusters of four against free atoms moved by at most 0.09 eV (2%). Heaped less flat moved by at most 0.11 eV (10% of its mean size), but for one case whose new search missed the lowest heap, by 2.0 eV.", "doubts": ["Some of these results are doubtful; see the notes after them."], "energies_eV": {"heaped less flat, for the whole cluster (positive if flat is lower)": {"r²SCAN+rVV10": 0.96, "PBEsol": 0.94, "rev-vdW-DF2": 0.8, "HSE06+D3(BJ)": 0.76}, "binding per atom, against lone adatoms": {"r²SCAN+rVV10": 1.58, "PBEsol": 1.59, "rev-vdW-DF2": 1.61, "HSE06+D3(BJ)": 1.46}, "binding of the last atom, against a lone adatom": {"r²SCAN+rVV10": 3.16, "PBEsol": 3.19, "rev-vdW-DF2": 3.23, "HSE06+D3(BJ)": 2.91}, "energy per atom over the bulk metal": {"r²SCAN+rVV10": 4.32, "PBEsol": 4.48, "rev-vdW-DF2": 4.28}, "binding per atom, against free atoms": {"r²SCAN+rVV10": 3.64, "PBEsol": 4.31, "rev-vdW-DF2": 3.8, "HSE06+D3(BJ)": 3.2}}, "agreement_on_the_sign": {"heaped less flat, for the whole cluster (positive if flat is lower)": "all 4 methods agree", "binding per atom, against lone adatoms": "all 4 methods agree"}, "changes_of_form": ["Of the heaped structures that r²SCAN+rVV10 followed, 3 became flat. So the one that is given may be barely stable, or a saddle."], "reacted_over_the_lowest_intact_in_r²SCAN+rVV10_eV": -0.63, "structures_in_r²SCAN+rVV10": {"surface_cell_ang": [[11.87, 0.0], [-4.94, 11.03]], "flat": {"shape": "a line", "raised_atoms": 0, "distances_between_neighbours_ang": [2.22], "each_atom's_nearest_in_the_slab_ang": ["O 2.15", "O 2.08, O 2.08"], "heights_over_the_clean_slab's_highest_atom_but_H_ang": [0.97, 0.56], "largest_move_of_a_slab_atom_but_H_ang": 0.39, "bader_charge_e": 0.32, "atoms'_Hirshfeld_moments_muB": [1.7, 0.1], "moment_of_the_cell_muB": 2.0, "highest_filled_and_lowest_empty_level_on_the_mesh_from_the_vacuum_eV": [-4.46, -3.38], "binding_within_the_cluster_lifted_off_and_frozen_eV": 2.8, "binding_of_that_frozen_cluster_to_the_slab_eV": 4.48, "distance_to_its_periodic_image_ang": 10.2, "atoms_from_its_middle_ang": ["Re -0.05 -1.09 0.21", "Re 0.05 1.09 -0.21"], "nearest_slab_atoms_ang": ["O -0.04 0.91 -2.27", "O 0.14 3.11 -0.71", "O -0.74 -1.52 -1.78", "Hf 1.30 -0.91 -2.11", "Hf -2.02 0.28 -1.88", "Hf 1.41 2.48 -2.32", "O -0.48 -3.97 -0.75", "O -2.57 2.42 -1.31"]}, "heaped": {"shape": "a line", "raised_atoms": 1, "distances_between_neighbours_ang": [2.13], "each_atom's_nearest_in_the_slab_ang": ["O 3.69", "O 2.05, O 2.12"], "heights_over_the_clean_slab's_highest_atom_but_H_ang": [2.87, 0.89], "largest_move_of_a_slab_atom_but_H_ang": 0.18, "bader_charge_e": 0.28, "atoms'_Hirshfeld_moments_muB": [2.5, -0.6], "moment_of_the_cell_muB": 2.0, "highest_filled_and_lowest_empty_level_on_the_mesh_from_the_vacuum_eV": [-4.18, -2.56], "binding_within_the_cluster_lifted_off_and_frozen_eV": 3.06, "binding_of_that_frozen_cluster_to_the_slab_eV": 3.26, "distance_to_its_periodic_image_ang": 11.3, "atoms_from_its_middle_ang": ["Re -0.36 -0.15 0.99", "Re 0.36 0.15 -0.99"], "nearest_slab_atoms_ang": ["O 1.78 1.35 -1.86", "O -0.98 0.38 -2.61", "O 1.59 -1.11 -3.01", "Hf 0.13 2.34 -2.79", "Hf -0.48 -1.79 -2.91"]}, "reacted": {"shape": "a line", "distances_between_neighbours_ang": [2.18], "each_atom's_nearest_in_the_slab_ang": ["Hf 2.71, Hf 2.79", "O 1.81, O 1.91"], "heights_over_the_clean_slab's_highest_atom_but_H_ang": [1.08, 0.87], "slab_bonds_parted": {"Hf–O": 2}, "largest_move_of_a_slab_atom_but_H_ang": 2.6, "bader_charge_e": 0.29, "atoms'_Hirshfeld_moments_muB": [0.0, 0.0], "moment_of_the_cell_muB": 0.0, "highest_filled_and_lowest_empty_level_on_the_mesh_from_the_vacuum_eV": [-4.65, -3.42], "distance_to_its_periodic_image_ang": 10.2, "atoms_from_its_middle_ang": ["Re -0.84 0.69 0.11", "Re 0.84 -0.69 -0.11"], "nearest_slab_atoms_ang": ["O 0.46 -2.45 0.06", "O 2.25 0.32 -0.91", "Hf 0.76 1.61 -1.88", "Hf -2.23 -0.06 -2.20", "O 2.34 -2.09 -2.12", "Hf 0.32 -2.85 -1.97", "O -0.28 3.41 -1.51", "O -0.93 1.39 -3.13"]}}, "states_in_HSE06+D3(BJ)": {"flat": {"moment_of_the_cell_muB": 2.0, "highest_filled_and_lowest_empty_level_on_the_mesh_from_the_vacuum_eV": [-4.7, -2.89]}, "heaped": {"moment_of_the_cell_muB": 2.0, "highest_filled_and_lowest_empty_level_on_the_mesh_from_the_vacuum_eV": [-4.51, -2.23]}, "clean slab": {"band_edges_from_the_vacuum_on_a_2x2_mesh_through_Gamma_eV": [-7.52, -1.91]}, "D3's_part_of_heaped_less_flat_which_can_jump_with_coordination_eV": 0.23}, "lone_adatom": {"binding_against_the_free_atom_eV": {"r²SCAN+rVV10": 2.06, "PBEsol": 2.72, "rev-vdW-DF2": 2.19, "HSE06+D3(BJ)": 1.74}, "in_r²SCAN+rVV10": {"each_atom's_nearest_in_the_slab_ang": ["O 1.99, O 2.02"], "heights_over_the_clean_slab's_highest_atom_but_H_ang": [0.3], "largest_move_of_a_slab_atom_but_H_ang": 0.59, "bader_charge_e": 0.28, "atoms'_Hirshfeld_moments_muB": [0.9], "moment_of_the_cell_muB": 1.0, "highest_filled_and_lowest_empty_level_on_the_mesh_from_the_vacuum_eV": [-4.58, -2.89]}}, "free_atom's_unpaired_electrons": {"r²SCAN+rVV10": 5.0, "PBEsol": 5.0, "rev-vdW-DF2": 5.0, "HSE06+D3(BJ)": 5.0}, "bulk_metal_cohesive_energy_eV": {"r²SCAN+rVV10": 7.96, "PBEsol": 8.79, "rev-vdW-DF2": 8.08}, "clean_slab_in_r²SCAN+rVV10": {"band_edges_from_the_vacuum_on_a_2x2_mesh_through_Gamma_eV": [-6.84, -2.35]}, "notes_on_the_results": {"doubts": ["With 1 and 2 Re a reacted structure lies lower in r²SCAN+rVV10, so the intact ones that the energies use are only metastable.", "The program questioned the state or energy of the flat cluster in HSE06+D3(BJ) (dispersion_reference_change)."]}, "run_times": ["relaxations with a learned potential, and not DFT, 6 runs (109 to 110 atoms): 1 to 17 s each on one shared H100.", "search for a cluster's structures on the learned potential PET-MAD-S v1.6.0, 2 runs (109 to 110 atoms): 555 to 747 s each on 8 vCPUs (AMD EPYC, Intel Xeon).", "search for a cluster's structures on the learned potential PET-OMat-S v1.0.0, 2 runs (109 to 110 atoms): 378 to 383 s each on 8 vCPUs (Intel Xeon).", "r²SCAN+rVV10 points of a first look at a cluster, in the DFT code, 16 runs (109 to 110 atoms): 280 to 984 s each on 8 vCPUs (AMD EPYC, AMD EPYC 9755, Intel Xeon).", "r²SCAN+rVV10 points of a first look at a cluster (first steps chosen on PET-MAD-S v1.6.0, corrected to them), in the DFT code, 8 runs (109 to 110 atoms): 605 to 3,273 s each on 8 vCPUs (AMD EPYC 9755, Intel Xeon).", "r²SCAN+rVV10 points of a first look at a cluster (first steps chosen on PET-OMat-S v1.0.0, corrected to them), in the DFT code, 4 runs (109 to 110 atoms): 934 to 1,317 s each on 8 vCPUs (AMD EPYC 9755).", "r²SCAN+rVV10 points that relax a cluster (first steps chosen on PET-OMat-S v1.0.0, corrected to them), in the DFT code, 3 runs (109 to 110 atoms): 545 to 2,213 s each on 8 vCPUs (AMD EPYC, AMD EPYC 9755).", "r²SCAN+rVV10 points that relax a cluster, in the DFT code, 7 runs (109 to 110 atoms): 161 to 798 s each on 8 vCPUs (AMD EPYC, AMD EPYC 9755, Intel Xeon).", "r²SCAN+rVV10 points that relax a cluster (first steps chosen on PET-MAD-S v1.6.0, corrected to them), in the DFT code, 4 runs (109 to 110 atoms): 741 to 3,359 s each on 8 vCPUs (AMD EPYC 9755, Intel Xeon).", "r²SCAN+rVV10 points that relax a cluster, with the search for lower states (first steps chosen on PET-OMat-S v1.0.0, corrected to them), in the DFT code, 2 runs (109 to 110 atoms): 645 to 1,688 s each on 16 vCPUs (AMD EPYC, Intel Xeon).", "r²SCAN+rVV10 points that relax a cluster, with the search for lower states (first steps chosen on PET-MAD-S v1.6.0, corrected to them), in the DFT code, 2 runs (109 to 110 atoms): 561 to 1,884 s each on 16 vCPUs (AMD EPYC, Intel Xeon).", "r²SCAN+rVV10 points that relax a cluster, with the search for lower states, in the DFT code, 3 runs (109 to 110 atoms): 946 to 1,692 s each on 16 vCPUs (AMD EPYC, AMD EPYC 9755, Intel Xeon 6975P-C).", "PBEsol points that relax a cluster, with the search for lower states (first steps chosen on PET-OMat-S v1.0.0, corrected to them), in the DFT code, 2 runs (109 to 110 atoms): 560 to 1,330 s each on 16 vCPUs (AMD EPYC, AMD EPYC 9755).", "rev-vdW-DF2 points that relax a cluster, with the search for lower states (first steps chosen on PET-OMat-S v1.0.0, corrected to them), in the DFT code, 2 runs (109 to 110 atoms): 821 to 870 s each on 16 vCPUs (Intel Xeon).", "HSE06+D3(BJ) single point of a cluster on its slab, with the search for lower states, in the DFT code, 3 runs (109 to 110 atoms): 3,141 to 7,523 s each on 32 vCPUs (AMD EPYC, Intel Xeon).", "r²SCAN+rVV10 single points of a cluster lifted off its slab, with the search for lower states, in the DFT code, 2 runs (2 atoms): 142 to 466 s each on 8 vCPUs (AMD EPYC 9755).", "PBEsol points that relax a cluster, with the search for lower states, in the DFT code (110 atoms): 1,487 s on 16 vCPUs (Intel Xeon).", "rev-vdW-DF2 points that relax a cluster, with the search for lower states, in the DFT code (110 atoms): 718 s on 16 vCPUs (AMD EPYC).", "r²SCAN+rVV10 relaxation of a clean slab (108 atoms): 353 s on 16 vCPUs (AMD EPYC).", "test of whether clusters break a slab's bonds, on the learned potential PET-MAD-S v1.6.0 (112 atoms): 239 s on 4 vCPUs (Intel Xeon).", "test of whether clusters break a slab's bonds, on the learned potential PET-OMat-S v1.0.0 (112 atoms): 161 s on 4 vCPUs (Intel Xeon).", "drawing of a cluster's random starts, 14 runs (109 to 114 atoms): 2 to 5 s each on 4 vCPUs (AMD EPYC, Intel Xeon).", "PBEsol relaxation of a clean slab, 2 runs (108 atoms): 50 to 159 s each on 16 vCPUs (AMD EPYC).", "rev-vdW-DF2 relaxation of a clean slab, 2 runs (108 atoms): 60 to 187 s each on 16 vCPUs (AMD EPYC).", "r²SCAN+rVV10 single point of a clean slab, with the search for lower states, in the DFT code (108 atoms): 292 s on 16 vCPUs (AMD EPYC).", "r²SCAN+rVV10 states of a free atom in the DFT code (1 atoms): 43 s on 8 vCPUs (AMD EPYC).", "r²SCAN+rVV10 relaxation of a bulk metal in the DFT code (2 atoms): 18 s on 8 vCPUs (AMD EPYC).", "r²SCAN+rVV10 single point of a clean slab, for its band edges, in the DFT code (108 atoms): 10 s on one H200.", "PBEsol single point of a clean slab, with the search for lower states, in the DFT code (108 atoms): 125 s on 16 vCPUs (AMD EPYC).", "PBEsol states of a free atom in the DFT code (1 atoms): 14 s on 8 vCPUs (AMD EPYC).", "PBEsol relaxation of a bulk metal in the DFT code (2 atoms): 11 s on 8 vCPUs (AMD EPYC).", "rev-vdW-DF2 single point of a clean slab, with the search for lower states, in the DFT code (108 atoms): 132 s on 16 vCPUs (AMD EPYC).", "rev-vdW-DF2 states of a free atom in the DFT code (1 atoms): 25 s on 8 vCPUs (AMD EPYC).", "rev-vdW-DF2 relaxation of a bulk metal in the DFT code (2 atoms): 15 s on 8 vCPUs (AMD EPYC).", "HSE06+D3(BJ) single point of a clean slab, with the search for lower states, in the DFT code (108 atoms): 84 s on one H200.", "HSE06+D3(BJ) states of a free atom in the DFT code (1 atoms): 29 s on 8 vCPUs (AMD EPYC).", "HSE06+D3(BJ) single point of a clean slab, for its band edges, in the DFT code (108 atoms): 15 s on one H200."]}